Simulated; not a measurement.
{"material": "amorphous Ge₂₅As₁₆Si₁₃Se₄₆", "family": "chalcogenide glasses", "design": {"Ge": 25, "As": 16, "Sb": 0, "Si": 13, "Ga": 0, "chalcogens": {"Se": 100}}, "nominal_atomic_percent": {"Ge": 25, "As": 16, "Si": 13, "Se": 46.0}, "method": "One small cell of this glass, which a learned potential quenched from the melt. r²SCAN-D3 in the DFT code relaxed the atoms without spin, in a cell whose volume the potential had set, and HSE06 was run on the result. A gap lies between a cell's highest filled and lowest empty levels at Γ. The gap without tail states leaves about four orbitals per hundred atoms out of each band. The formation energy is from the elements' crystals, with no correction. The quench is many orders of magnitude faster than any real melt's, and the glass has no hydrogen or pores, so a deposited film may be denser or lighter. This composition may crystallise or unmix when it is really melted. In tests r²SCAN-D3 lowered the potential's resting cells by 20 to 75 meV/atom, so the potential's structures are approximate.", "check_against_measurements": "None of these values has been checked against measurements.", "atoms_in_the_cell": {"As": 12, "Ge": 20, "Se": 36, "Si": 10}, "shows_crystalline_order": false, "formation_energy_ev_per_atom": -0.155, "r2scan_gap_ev": 0.767, "r2scan_gap_without_tail_states_ev": 1.46, "hse06_gap_ev": 1.095, "hse06_gap_without_tail_states_ev": 1.855, "relaxation": {"converged": true, "steps": 14, "energy_change_ev": -1.381, "largest_force_left_ev_per_angstrom": 0.046}, "structure_from_the_learned_potential": {"cubic_cell_side_angstrom": 13.037, "positions_angstrom": {"As": [[3.308, 5.106, 8.364], [0.246, 1.545, 3.943], [0.158, 0.292, 1.863], [10.439, 6.279, 0.507], [8.847, 2.993, 9.038], [2.711, 2.034, 3.995], [9.599, 10.437, 2.037], [4.88, 4.648, 4.908], [7.816, 7.146, 2.61], [4.551, 6.221, 3.034], [12.523, 3.677, 12.067], [1.685, 2.78, 11.626]], "Ge": [[12.549, 5.167, 1.026], [12.854, 3.873, 3.133], [6.407, 2.845, 7.959], [2.181, 9.972, 1.188], [4.96, 11.562, 12.182], [12.425, 9.187, 7.745], [8.655, 0.591, 9.006], [10.808, 7.031, 11.088], [7.768, 2.806, 11.341], [2.175, 10.612, 9.669], [11.43, 4.007, 9.54], [8.433, 5.309, 4.082], [2.775, 4.892, 10.804], [9.979, 1.794, 3.616], [11.817, 1.597, 0.145], [12.861, 9.56, 4.119], [5.639, 0.073, 10.154], [10.104, 8.014, 2.224], [6.792, 10.659, 0.789], [12.074, 11.072, 2.287]], "Se": [[12.915, 9.925, 0.385], [1.177, 5.15, 4.661], [10.136, 8.559, 7.713], [8.772, 10.465, 4.315], [7.145, 9.91, 9.353], [3.784, 0.366, 0.103], [5.809, 8.442, 5.801], [9.99, 9.679, 11.388], [12.695, 2.291, 8.329], [5.393, 2.55, 10.305], [3.243, 9.883, 11.765], [12.836, 10.852, 6.114], [0.297, 7.052, 7.235], [11.472, 7.597, 4.145], [6.602, 0.191, 7.793], [7.637, 1.755, 4.69], [7.986, 0.203, 11.289], [2.139, 8.791, 3.983], [1.383, 6.647, 1.075], [6.569, 8.416, 12.816], [3.384, 12.772, 3.684], [1.377, 6.873, 10.805], [4.606, 5.427, 12.32], [12.927, 10.108, 9.872], [9.651, 1.925, 1.077], [8.355, 5.811, 6.377], [12.07, 0.1, 11.311], [8.469, 6.462, 10.485], [5.56, 5.981, 8.536], [3.208, 9.114, 8.103], [5.444, 10.111, 2.753], [10.612, 4.197, 4.2], [10.259, 12.096, 8.244], [6.363, 3.237, 1.567], [2.633, 3.061, 1.736], [2.408, 12.984, 9.211]], "Si": [[0.658, 1.233, 10.08], [7.05, 8.974, 3.93], [2.411, 12.435, 1.648], [9.414, 10.168, 9.128], [4.426, 4.479, 1.379], [6.117, 6.206, 6.294], [6.777, 3.63, 3.794], [7.943, 8.598, 11.057], [2.093, 7.171, 8.639], [2.178, 6.581, 3.216]]}}, "structure_relaxed_by_dft": {"cubic_cell_side_angstrom": 13.037, "positions_angstrom": {"As": [[3.289, 5.191, 8.358], [0.275, 1.72, 3.889], [0.316, 0.399, 1.831], [10.39, 6.268, 0.377], [9.061, 2.967, 9.148], [2.7, 2.182, 3.98], [9.227, 10.472, 1.831], [5.004, 4.622, 4.954], [7.907, 7.008, 2.644], [4.551, 6.198, 3.071], [12.606, 3.708, 12.202], [1.771, 2.762, 11.752]], "Ge": [[12.538, 5.413, 1.049], [12.704, 4.014, 3.143], [6.662, 2.94, 7.891], [2.089, 10.043, 1.153], [5.137, 11.522, 12.044], [12.448, 9.202, 7.75], [8.741, 0.599, 9.102], [10.822, 7.069, 10.938], [7.499, 2.82, 11.277], [2.05, 10.653, 9.894], [11.361, 4.199, 9.769], [8.585, 5.266, 4.192], [2.76, 4.865, 10.8], [9.999, 1.511, 3.522], [11.901, 1.608, 0.205], [0.041, 9.609, 4.033], [5.54, 0.066, 9.787], [10.035, 8.072, 2.063], [6.733, 10.382, 0.805], [11.95, 11.297, 2.401]], "Se": [[12.773, 10.134, 0.447], [1.167, 5.051, 4.674], [10.148, 8.547, 7.725], [8.643, 10.45, 4.154], [7.081, 9.825, 9.268], [4.082, 0.402, 0.087], [5.908, 8.408, 5.88], [9.785, 9.569, 11.381], [12.829, 2.733, 8.463], [5.254, 2.578, 9.976], [3.156, 9.902, 11.928], [12.917, 10.824, 6.134], [0.258, 7.03, 7.325], [11.537, 7.734, 3.914], [6.915, 0.339, 7.57], [7.672, 1.588, 4.398], [7.766, 0.193, 11.246], [2.246, 8.621, 4.411], [1.448, 6.774, 1.192], [6.516, 8.169, 12.772], [3.208, 12.859, 3.686], [1.274, 6.763, 10.876], [4.596, 5.302, 12.307], [12.855, 9.922, 10.027], [9.72, 1.899, 1.019], [8.451, 5.683, 6.535], [12.037, 0.239, 11.268], [8.453, 6.342, 10.327], [5.565, 5.98, 8.565], [3.165, 9.192, 8.33], [5.344, 9.787, 2.669], [10.608, 3.896, 4.41], [10.285, 12.023, 8.337], [6.467, 3.462, 1.539], [2.635, 3.051, 1.714], [2.168, 12.981, 9.105]], "Si": [[0.64, 1.388, 10.123], [7.013, 8.831, 3.9], [2.557, 12.483, 1.502], [9.339, 10.122, 9.106], [4.428, 4.48, 1.434], [6.247, 6.19, 6.345], [6.903, 3.624, 3.785], [7.797, 8.398, 10.984], [2.026, 7.217, 8.745], [2.21, 6.608, 3.357]]}}, "run_times": ["a learned potential's quench at 0.5 K/ps in LAMMPS, 4 melts to a run, 4 runs (400 atoms): 5,300 to 5,446 s each on 4 vCPUs (AMD EPYC).", "a learned potential's quench of 6 small cells in LAMMPS (78 atoms): 207 s on 4 vCPUs (AMD EPYC).", "r²SCAN-D3 relaxation, 6 runs (76 to 83 atoms): 64 to 1,057 s each on 16 vCPUs (AMD EPYC, Intel Xeon).", "r²SCAN-D3 single point, 6 runs (76 to 83 atoms): 10 to 14 s each on 16 vCPUs (AMD EPYC).", "HSE06 single point, 6 runs (76 to 83 atoms): 29 to 66 s each on 16 vCPUs (AMD EPYC, Intel Xeon)."]}